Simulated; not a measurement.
{"formula": "Ba2Al2O5", "space_group": "Imma", "property": "effective masses", "method": {"name": "r²SCAN without spin–orbit coupling or phonons, as the bare bands' conductivity masses, averaged over each edge's carriers at 300 K", "program": "The DFT code and BoltzTraP2 26.3.1", "known_error": "In our tests against HSE06 with spin–orbit coupling, r²SCAN's mean masses were 8% off for the electrons of 12 semiconductors and 13% off for the holes of nine, which were mostly too light."}, "notes": ["A carrier's mass is the harmonic mean over directions.", "The distance to the next band is the least at one k-point, among the states within 0.1 eV of the edge.", "Values are capped at 50 mₑ. A heavier mass is only rough, and the interpolation's noise can make it far too light.", "The remaining notes are on the crystal's structure and ground state.", "The gap in r²SCAN is typically 20 to 30% too narrow, by our tests."], "values": {"electron_mass_mₑ": 0.5, "electron_masses_by_direction_mₑ": {"along b": 0.42, "along c": 0.52, "along a": 0.59}, "electron_density_of_states_mass_mₑ": 0.49, "effective_density_of_conduction_states_at_300_K_per_cm3": 8.5e+18, "conduction_bottom_at": "Γ", "distance_to_the_next_conduction_band_eV": 1.65, "hole_mass_mₑ": 2.2, "hole_masses_by_direction_mₑ": {"along a": 0.98, "along c": 2.8, "along b": "over 50"}, "hole_density_of_states_mass_mₑ": 4.3, "effective_density_of_valence_states_at_300_K_per_cm3": 2.3e+20, "valence_top_at": "Γ", "distance_to_the_next_valence_band_eV": 0.03}, "structure": {"cell": {"a": 5.687, "b": 14.811, "c": 5.812}, "sites": [["Ba", "8h", 0, 0.1184, 0.5072], ["Al", "4a", 0, 0, 0], ["Al", "4e", 0, 0.25, 0.0748], ["O", "4c", 0.25, 0.25, 0.25], ["O", "8g", 0.25, 0.0063, 0.25], ["O", "8h", 0, 0.1399, 0.9576]], "relaxed_in": "r²SCAN", "starting_structure": "a guess, made by putting other elements into a known structure and scaling its cell"}, "ground_state": {"method": "r²SCAN", "program": "dft", "energy_above_hull_meV_per_atom": 141, "magnetic_order": "none"}, "notes_on_the_results": {"notes": ["Holes, whose edge lies at Γ: 0.98 mₑ along a, 2.84 along c and over 490 along b, with a harmonic mean of 2.18. Their density-of-states mass, with all bands and valleys, is 4.34 mₑ. At the edge's own wavevector, the next band lies 0.14 eV lower. Among the states within 0.1 eV of the edge, that vertical distance falls to about 0.03 eV.", "The remaining notes are on the crystal's structure and ground state.", "The crystal's relaxation began in space group Ima2 with 18 atoms in the primitive cell, and ended within 0.03 Å of the higher symmetry of space group Imma."]}, "run_times": {"this_property": ["r²SCAN single point with band energies, 3 runs (18 atoms, 36 k-points): from 8 s (bands at 1 k-point) to 12 s (bands at 40 k-points) on 4 vCPUs (AMD EPYC), summing to 31 s.", "r²SCAN single point with band energies, 4 runs (18 atoms, 36 k-points): from 11 s (bands at 251 k-points) to 14 s (bands at 320 k-points) on 16 vCPUs (AMD EPYC), summing to 50 s.", "BoltzTraP2, band interpolation and Boltzmann transport (18 atoms, 6 bands, 512 irreducible k-points): 15 s on 4 vCPUs (Intel Xeon).", "Together these used 16 vCPU-minutes."]}}